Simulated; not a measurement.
{"formula": "Fr3Mg2F7", "space_group": "I4/mmm", "property": "relaxed structure and formation energy", "method": {"name": "r²SCAN", "program": "dft", "known_error": "On oxides and halides in our tests, it missed measured formation enthalpies by 0.07 eV per atom and volumes by 1% on average."}, "notes": ["A learned potential took the relaxation's first steps, and DFT finished it. No distortion of lower symmetry was looked for, except any that an order of spins or orbitals brings, so the crystal may be unstable against one.", "The values with spin–orbit coupling rest on a further run, with no atom moved. All the others leave it out.", "The hull is built from a list of measured and predicted phases of these elements, in the same method. Most of those were relaxed by a learned potential and then loosely by DFT, which in a few left the potential's cell as it was.", "A label such as Fr1 counts that element's sites, in the structure's order.", "The formation energy is relative to bcc Fr (a calculated form, as the solid has never been made), hcp Mg and F₂ molecules.", "Our list of phases has no other structure of this formula, so none was compared.", "Nearly all the compounds of Fr from which the hull is built are copies of like elements' compounds, so a missing competing phase is likelier than usual.", "Francium has no stable isotope, so this crystal is radioactive.", "The gap of a halide in r²SCAN is typically 25 to 35% too narrow, by our tests.", "With spin–orbit coupling a gap in r²SCAN is usually too narrow, so it needn't be nearer the real one than the gap without."], "structure": {"cell": {"a": 4.243, "c": 23.793}, "sites": [["Fr", "2a", 0, 0, 0], ["Fr", "4e", 0, 0, 0.1862], ["Mg", "4e", 0, 0, 0.4114], ["F", "2b", 0, 0, 0.5], ["F", "4e", 0, 0, 0.3291], ["F", "8g", 0, 0.5, 0.0908]], "relaxed_in": "r²SCAN", "before_relaxation": {"source": "a guess, made by putting other elements into another crystal's structure, with its cell estimated from like compounds, by learned potentials and a fit to DFT's volumes", "space_group": "I4/mmm", "cell": {"a": 4.258, "c": 23.56}, "sites": [["Fr", "2a", 0, 0, 0], ["Fr", "4e", 0, 0, 0.1867], ["Mg", "4e", 0, 0, 0.4102], ["F", "2b", 0, 0, 0.5], ["F", "4e", 0, 0, 0.3247], ["F", "8g", 0, 0.5, 0.0918]]}}, "values": {"formation_energy_eV_per_atom": -3.313, "energy_above_hull_meV_per_atom": 48, "band_gap_eV": 6.56, "gap_is_direct": false, "least_direct_gap_eV": 6.66, "density_g_per_cm3": 6.6, "volume_Å3_per_atom": 17.85, "magnetic_order": "none", "formation_energy_with_spin_orbit_eV_per_atom": -3.315, "band_gap_with_spin_orbit_eV": 6.03, "least_direct_gap_with_spin_orbit_eV": 6.08, "dimensions_of_bonding": 3, "is_polar": false, "nearest_neighbours_Å": {"Mg–F": 1.96, "Fr–F": 3.0}, "neighbours": {"Fr1": "12 F (4 at 3.00 and 8 at 3.03 Å) [FrF₁₂ cuboctahedron]", "Fr2": "9 F (4 at 3.02, 4 at 3.11 and 1 at 3.40 Å)", "Mg": "6 F (1 at 1.96, 1 at 2.11 and 4 at 2.12 Å) [MgF₆ octahedron]", "F1": "2 Mg at 2.11 Å (180° apart) and 4 Fr at 3.00 Å", "F2": "1 Mg at 1.96 Å and 5 Fr (4 at 3.02 and 1 at 3.40 Å)", "F3": "2 Mg at 2.12 Å (177° apart) and 4 Fr (2 at 3.03 and 2 at 3.11 Å)"}, "shortest_distances_of_other_pairs_Å": {"Fr–Mg": 3.67}, "lowest_mixture_of_other_formulas": [{"formula": "Fr4Mg3F10", "space_group": "Cmce", "share_of_atoms": 0.944, "formation_energy_eV_per_atom": -3.396, "structure_is_by_analogy": true}, {"formula": "FrF", "space_group": "Fm-3m", "share_of_atoms": 0.056, "formation_energy_eV_per_atom": -2.761, "structure_is_by_analogy": true}], "energy_above_that_mixture_meV_per_atom": 48}, "notes_on_the_results": {"notes": ["Through its 6 F, Mg shares corners with 5 Mg (Mg–F–Mg 177 to 180°). That count leaves out Fr.", "The relaxed crystal is itself among the listed phases, one built by analogy with a form of Cs₃Mg₂F₇.", "No moments survive from a start with parallel spins.", "The band gap is indirect, from the zone-boundary point k = (0.5, 0.5, 0) to Γ. The least direct gap lies at Γ. Here k is in the reciprocal axes of the conventional cell."]}, "run_times": {"relaxation_and_ground_state": ["The learned potential PET-MAD, first guess at the structure, which DFT may not use (12 atoms): 12 s on 4 vCPUs (AMD EPYC).", "r²SCAN single point, 3 runs (12 atoms): from 9 s (25 k-points) to 38 s (49 k-points, spin-polarised) on 4 vCPUs (Intel Xeon), summing to 72 s.", "r²SCAN relaxation (12 atoms, 49 k-points, 6 steps): 54 s on 4 vCPUs (Intel Xeon).", "r²SCAN single point with band energies, 2 runs (12 atoms, 49 k-points): 14 s (bands at 9 k-points) and 21 s (bands at 47 k-points) on 4 vCPUs (Intel Xeon).", "r²SCAN+SOC single point with band energies (12 atoms, 25 k-points, bands at 10 k-points): 82 s on 4 vCPUs (Intel Xeon).", "r²SCAN+SOC single point with band energies (12 atoms, 25 k-points, with a search for the band edges over many further k-points): 2.6 min on 16 vCPUs (Intel Xeon).", "Together these used 59 vCPU-minutes."]}}